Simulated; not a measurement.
{"series": "Adsorption of oxidants on GaN(0001), with NH₂ on three in four of the top Ga atoms and NH₃ on the rest", "what_changes": "the oxidant", "about": "These values are gathered from the members' own records, and the series may have further members that aren't given here. A pair of members is compared in the methods that have both. The methods disagree on it if two put it in opposite orders, each by more than any stated margin, and it's otherwise too close to tell if one is within that margin. Signs are counted likewise. A percentage is null where the mean size is within the margin. Agreement between methods doesn't show that they're right.", "quantities": [{"quantity": "adsorption energy, in eV", "methods_and_checks": ["Plane-wave PAW DFT, with one adsorbate in a periodic slab's cell. A learned potential proposed the poses, r²SCAN+rVV10 relaxed the best, and the other functionals took its lowest structure, which they relaxed again on metals and left as it was elsewhere, so another form may be lower in them. Each value is for the lowest structure found in which the adsorbate stays whole, counted from the clean slab and the free adsorbate, and is negative for binding. A member that reacted in every start, or in effect in its lowest structure, is missing. Reactions weren't searched for and no barrier was calculated, so a member with no remark on a lower product may be only metastable too. Members can also differ in their cell, as each one's coverage shows, and unlike surfaces in their slab's thickness and in how fully they're ended."], "members": [{"member": "H2O", "note": "1.0 per nm²; hydrogen-bonded; its class is unchecked against measurements", "r²SCAN+rVV10": -0.37, "rev-vdW-DF2": -0.31, "RPBE-D3": -0.31, "HSE06-D3": -0.34, "ωB97M-V": -0.32}, {"member": "H2O2", "note": "1.0 per nm²; hydrogen-bonded; its class is unchecked against measurements", "r²SCAN+rVV10": -0.52, "rev-vdW-DF2": -0.43, "RPBE-D3": -0.42, "HSE06-D3": -0.45, "ωB97M-V": -0.43}, {"member": "O2", "note": "1.0 per nm²; no bond to the surface; its class is unchecked against measurements", "r²SCAN+rVV10": -0.13, "rev-vdW-DF2": -0.09, "RPBE-D3": -0.09, "HSE06-D3": -0.08, "ωB97M-V": -0.11}, {"member": "O3", "note": "1.0 per nm²; hydrogen-bonded; the search also met a lower product of a reaction, at -1.99 eV in r²SCAN+rVV10; its class is unchecked against measurements", "r²SCAN+rVV10": -0.48, "rev-vdW-DF2": -0.45, "RPBE-D3": -0.41, "HSE06-D3": -0.18, "ωB97M-V": -0.08}, {"member": "N2O", "note": "1.0 per nm²; no bond to the surface; its class is unchecked against measurements", "r²SCAN+rVV10": -0.22, "rev-vdW-DF2": -0.16, "RPBE-D3": -0.18, "HSE06-D3": -0.19, "ωB97M-V": -0.22}, {"member": "CO2", "note": "1.0 per nm²; no bond to the surface; the search also met a lower product of a reaction, at -0.78 eV in r²SCAN+rVV10; its class is unchecked against measurements", "r²SCAN+rVV10": -0.24, "rev-vdW-DF2": -0.18, "RPBE-D3": -0.2, "HSE06-D3": -0.21, "ωB97M-V": -0.23}], "agreement": {"margin": 0.05, "all methods": {"on_each_member's_sign": {"agree": 6, "disagree": 0}, "on_each_pair's_order": {"agree": 9, "disagree": 3, "too_close_to_tell": 3}}, "rev-vdW-DF2 against r²SCAN+rVV10": {"on_each_member's_sign": {"agree": 6, "disagree": 0}, "on_each_pair's_order": {"agree": 13, "disagree": 0, "too_close_to_tell": 2}, "mean_difference": 0.0567, "mean_absolute_difference_as_percent_of_the_mean_size": 17.3, "mean_absolute_difference_in_changes_between_members_as_percent_of_their_mean_size": 12.6}, "RPBE-D3 against r²SCAN+rVV10": {"on_each_member's_sign": {"agree": 6, "disagree": 0}, "on_each_pair's_order": {"agree": 13, "disagree": 0, "too_close_to_tell": 2}, "mean_difference": 0.0583, "mean_absolute_difference_as_percent_of_the_mean_size": 17.9, "mean_absolute_difference_in_changes_between_members_as_percent_of_their_mean_size": 14.3}, "HSE06-D3 against r²SCAN+rVV10": {"on_each_member's_sign": {"agree": 6, "disagree": 0}, "on_each_pair's_order": {"agree": 10, "disagree": 1, "too_close_to_tell": 4}, "mean_difference": 0.085, "mean_absolute_difference_as_percent_of_the_mean_size": 26.0, "mean_absolute_difference_in_changes_between_members_as_percent_of_their_mean_size": 52.1}, "ωB97M-V against r²SCAN+rVV10": {"on_each_member's_sign": {"agree": 6, "disagree": 0}, "on_each_pair's_order": {"agree": 9, "disagree": 3, "too_close_to_tell": 3}, "mean_difference": 0.095, "mean_absolute_difference_as_percent_of_the_mean_size": 29.1, "mean_absolute_difference_in_changes_between_members_as_percent_of_their_mean_size": 79.4}}}]}